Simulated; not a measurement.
{"formula": "FrCm(SeO4)2", "space_group": "P-3", "property": "magnetic ordering temperature, exchange couplings and magnons", "method": {"name": "r²SCAN fit to collinear orders' energies, with a classical Monte Carlo", "program": "The DFT code and UppASD 6.0.2", "known_error": "Our tests had too few crystals with such spins to give its error."}, "notes": ["These values belong to the calculated collinear order, which may well not be the real one, and another order would have others.", "The couplings are from the energies of collinear orders, with the relaxed crystal held. 6 runs were made, in cells of up to 24 atoms. The k-meshes have 24 to 32 points.", "The Curie–Weiss temperature is much rougher than an ordering temperature, and can have the wrong sign where couplings compete.", "With the same couplings, quantum spins S would have mean-field and Curie–Weiss temperatures (S + 1)/S times as large as these classical ones.", "The remaining notes are on the crystal's structure and ground state.", "Nearly all the compounds of Cm and Fr from which the hull is built are copies of like elements' compounds, so a missing competing phase is likelier than usual.", "The gap in r²SCAN is typically 20 to 30% too narrow, by our tests.", "With spin–orbit coupling a gap in r²SCAN is usually too narrow, so it needn't be nearer the real one than the gap without.", "r²SCAN can choose the wrong magnetic order, or give one to a crystal that really has none."], "caution": "Some of these results are doubtful; see the notes after them.", "values": {"neel_temperature_K": null}, "structure": {"cell": {"a": 5.55, "c": 9.208}, "sites": [["Fr", "1a", 0, 0, 0], ["Cm", "1b", 0, 0, 0.5], ["Se", "2d", "1/3", "2/3", 0.281], ["O", "2d", "1/3", "2/3", 0.1054], ["O", "6g", 0.0841, 0.3656, 0.3444]], "relaxed_in": "r²SCAN", "starting_structure": "a guess, made by putting other elements into another crystal's structure, with its cell estimated from like compounds, by learned potentials and a fit to DFT's volumes"}, "ground_state": {"method": "r²SCAN", "program": "dft", "energy_above_hull_meV_per_atom": 0, "magnetic_order": "antiferromagnetic"}, "notes_on_the_results": {"notes": ["Because of the f moments of Cm, none of the figures below is given as a value.", "They are fitted to E = −Σ J e·e over pairs of unit vectors, so a positive J favours parallel spins. There are 2 couplings, out to 9.2 Å, which take in those of longer bonds. Of the couplings, 1 is too small to tell from none, and taken as none. The fit misses the energies by 0.00 meV per spin, where those energies span 0.51 meV per spin. The spins are Cm 7.0 μB, by the orders' net moments. Spin–orbit coupling is left out, and the functional describes the f moments of Cm badly, so what follows may be far from the truth.", "The chief couplings in meV, each with the first atom's number of such neighbours and how their spins lie: Cm–Cm −0.13 (6 at 5.55 Å, 67% opposed).", "All of one atom's couplings add up to: Cm +0.26 meV. In such a sum each counts as positive where it favours this order. In the model, parallel spins lie 0.51 meV per spin above this order, with the structure held.", "Cooled in UppASD, the model ends in a spiral or canted state, 0.06 meV per spin below this order. That gain is 33.3% of the cooled state's energy. In that state the Cm–Cm pairs at 5.55 Å that are parallel in this order have a mean cosine of −0.50, and the Cm–Cm pairs at 5.55 Å that are opposed in this order have a mean cosine of −0.50.", "In a classical Monte Carlo (UppASD) the cooled state orders at 0.46 K, against 1.5 K in mean field. That state isn't the collinear order that was calculated. In one direction its order has next to no stiffness, since its layers or chains are hardly coupled or since couplings cancel, and a lone layer or chain of such spins never quite orders. So the Monte Carlo's figure is only an estimate: the temperature at which the order spreads across the finite sample that was simulated, or across one of its layers. Whether and where the real crystal orders would depend on its anisotropy and on quantum fluctuations, which are left out. The Curie–Weiss temperature is −3.0 K for these classical spins."]}, "run_times": {"this_property": ["r²SCAN single point, 6 runs (24 atoms, spin-polarised): from 21 s (32 k-points) to 45 s (24 k-points) on 16 vCPUs (Intel Xeon), summing to 3.0 min.", "UppASD, classical Heisenberg Monte Carlo temperature scan with the model's ground state (2 spins and 6 couplings per cell, supercells of some thousands of spins): 75 s on 16 vCPUs (AMD EPYC).", "Together these used 69 vCPU-minutes."]}}